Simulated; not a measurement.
{"film": "amorphous Ga₂O₃", "defect": "one added F", "series": "Added F atoms in amorphous Ga₂O₃, from site to site", "method": "Plane-wave PAW DFT in our DFT code, at the one k-point (¼, ¼, ¼) and at the film's own fixed lattice. r²SCAN found the structures, with the middle of a smooth cutoff at 330 eV in the searches and then at 540 eV. HSE06, DD-PBE0 and HISS are single points at those structures, at 510 eV. DD-PBE0 has 1/ε∞ = 0.307 of exact exchange, by the film's calculated ε∞, and HISS is a double range-separated hybrid. An even number of electrons was relaxed without spin, and then tested for a lower magnetic state in r²SCAN, but not in the hybrids. \"HSE06, relaxed\" is no single point, but has each structure converged again in HSE06. At each charge DFT relaxed starting structures about the site. Where a first round of those gave a form of the wanted sort, with an even number of electrons, a learned potential proposed more. The lowest form of that sort was taken, which needn't be the lowest in the cell. Where hops were searched, it then settled, step by step, into any lower minimum that it reaches with its charge kept, either over less than 0.2 eV or, if that minimum is no hop away, by a way no higher than its lowest hop. The film wasn't annealed about it. Only the ion F⁻ was searched, between the film's atoms or in the place of an O that it pushes out. The first starts lay within about 3.5 Å of the chosen O, and were followed wherever they relaxed to. A hop moves the defect by over 1.5 Å, or changes which anions are bonded to each other. It keeps its charge all the way, and in r²SCAN has a barrier back of at least 0.15 eV. Ways on which the charge leaves for a band weren't aimed at, and don't count. A move of under 2.5 Å counts only if the ion both loses a metal and gains one. Changing places with an O was hardly searched. A hop may only cross the void that it's in, and leaving that can take several times as much, so the lowest doesn't show how mobile it is. A hop's barrier is r²SCAN's highest saddle over the start, with no zero-point energy or correction for images. Where it has several, those within 0.1 eV of that one were tested too, and some lower ones, as where its prefactor is large. Its rate adds the waiting time over any of them that lengthens the wait by a quarter or more in some method. An untested one may still be the slowest. A rate is along that one way, and counts no time in any minimum but the start. A hop's end may fall further. A single hop may be undone, so these aren't the activation energies of diffusion. Climbing-image nudged elastic bands (NEBs) ran towards the likeliest neighbouring minima. A saddle was sought at each hump, and any that converged was relaxed down both sides, until saddles, or NEBs with no hump, joined the two ends, or a few rounds had run. The lowest hops found are given, with each sort of end in turn. Rates are from harmonic transition-state theory with quantum modes and no thermal expansion, times Skodje and Truhlar's tunnelling factor for a parabolic barrier. A prefactor is one saddle's rate divided by exp(−barrier/kT), so it includes the zero-point energy, which the barrier leaves out. Every method's rate has r²SCAN's prefactor, in which any other mode within 15 cm⁻¹ of zero counts as 15. The modes are the whole cell's, at the lower cutoff. Structures and charges are r²SCAN's. A way that was still unjoined after a few rounds of NEBs was dropped, unless those put it under every joined hop, in which case more were run. In, Ga and Zn count as bonded to O, F or N within 2.65, 2.35 and 2.5 Å, and to Cl within 0.35 more. Two anions are bonded within 2.1 Å, or 2.3 with Cl. A metal's count of O leaves out an added O₂. Its bond to O is broken or made if it passes that length by 0.15 Å on both sides.", "film's_making": "The film is modelled by 8 cubic, periodic and stoichiometric cells of 180 atoms, with no surface and no hydrogen of their own. A learned potential cooled each from a melt, at 10 K/ps from 1,900 to 700 K, at no pressure. r²SCAN relaxed the cells to zero pressure, though a cube keeps a shear stress of about 1 GPa, and aged them: it put a vacancy (neutral, and +2) or a proton at each O, or a hydride beside each metal atom, relaxed, undid that and relaxed again, and kept any form that was over 0.04 eV lower with no O–O or metal–metal bond. A wider search can still find lower ones. A sputtered or ALD film isn't made so, and its structure may differ.", "known_errors": "At 14 sites of seven such defects in two compositions, r²SCAN's search was repeated with about twice the starts and paths. Two, of F and Cl in an O's place, found lower starts and hadn't ended. Of the others' 14 lowest barriers, eight stayed within 0.05 eV, and six fell, by 3 to 23%, so a lower hop is often missed. Converged again in cells four times as large, in r²SCAN at the lower cutoff, 13 barriers moved by 0.06 eV (root mean square; 4% of their mean), and one of them by about 20%. Another, which moves 26 atoms, didn't converge there. At the same structures, 94 r²SCAN barriers, none of them O₂'s, differed in VASP by 0.05 eV (root mean square; 4% of their mean), and the oxide ion's by 9%. Against the RPA at the same structures, 131 barriers of F, Cl, N₂ and the oxide ion differed by 8% in r²SCAN, 4% in HSE06, 5% in DD-PBE0 and 14% in HISS (root mean squares, over their mean of 1.3 eV). These defects' prefactors weren't tested, and nor was the harmonic approximation.", "lab_check": "We know of no measured barrier or rate that is surely this defect's, so these values are unchecked.", "cell": {"atoms": "Ga72 O108", "side_Å": 12.8, "film's_density_g/cm³": 5.26}, "site": "cell 7, site 179, an O that was chosen at random, apart from its cell's others", "charges": [{"charge": "−1", "start": {"it_is": "a fluoride ion", "its_anions": [{"atom": "F", "its_metals_(and_how_many_O_each_has)": "Ga at 1.92 Å (4 O), Ga at 2.12 Å (4 O)", "Bader_charge_e": -0.8}]}, "search": "21 relaxations at neighbouring places, 19 NEBs and 22 saddles, some of which may be the same", "hops": [{"hop": "F moves to another place", "its_move_Å": 3.41, "its_metals": {"kept": "none", "lost": "Ga2", "gained": "Ga2"}, "saddles_on_the_way": 1, "film's_change": {"furthest_move": "F by 3.41 Å", "move_over_0.5_Å": "1 F and 2 O", "bonds_broken": "2 Ga–O", "bonds_made": "1 Ga–O"}, "saddle": {"its_unstable_mode_moves_most": "F", "its_anions": [{"atom": "F", "its_metals_(and_how_many_O_each_has)": "Ga at 1.93 Å (4 O), Ga at 2.01 Å (4 O), Ga at 2.17 Å (4 O)", "Bader_charge_e": -0.81}], "atoms_within_3.5_Å_of_the_moving_F_xyz": "F 0.00 0.00 0.00; Ga -1.17 0.94 -1.21; Ga 0.59 -1.06 1.61; Ga 1.83 -0.17 -1.15; O 0.58 1.02 -2.01; O -2.38 0.17 0.26; O 2.09 -1.12 0.47; O 1.27 0.72 2.10; O -0.87 -2.48 0.19; Ga -2.31 -1.61 -0.84; O -1.14 -1.27 2.42; Ga -2.15 0.28 2.08; O -2.16 -0.30 -2.20; O 3.04 1.09 -0.50; Ga 2.96 0.78 1.30; O -1.66 2.72 -1.43", "imaginary_wavenumber_cm⁻¹": 91}, "end": {"it_is": "a fluoride ion", "its_anions": [{"atom": "F", "its_metals_(and_how_many_O_each_has)": "Ga at 1.98 Å (4 O), Ga at 2.09 Å (4 O)", "Bader_charge_e": -0.8}]}, "end_over_the_start_eV": {"r²SCAN": 0.69, "HSE06": 0.71, "DD-PBE0": 0.72, "HISS": 0.74, "HSE06, relaxed": 0.71}, "barrier_eV": {"r²SCAN": 1.1, "HSE06": 1.14, "DD-PBE0": 1.15, "HISS": 1.21, "HSE06, relaxed": 1.14}, "barrier's_range_across_methods": {"eV": 0.12, "percent_of_their_mean": 10}, "zero-point_change_eV": 0.0, "rates": {"100 °C": {"prefactor_THz": 1.1, "log10_of_the_rate_per_second": {"r²SCAN": -2.8, "HSE06": -3.3, "DD-PBE0": -3.5, "HISS": -4.3, "HSE06, relaxed": -3.3}, "range_in_decades": 1.6}, "250 °C": {"prefactor_THz": 1.1, "log10_of_the_rate_per_second": {"r²SCAN": 1.5, "HSE06": 1.1, "DD-PBE0": 1.0, "HISS": 0.4, "HSE06, relaxed": 1.1}, "range_in_decades": 1.1}, "400 °C": {"prefactor_THz": 1.1, "log10_of_the_rate_per_second": {"r²SCAN": 3.8, "HSE06": 3.5, "DD-PBE0": 3.4, "HISS": 3.0, "HSE06, relaxed": 3.5}, "range_in_decades": 0.9}}}, {"hop": "F moves to another place", "its_move_Å": 4.38, "its_metals": {"kept": "Ga", "lost": "Ga", "gained": "Ga"}, "saddles_on_the_way": 1, "film's_change": {"furthest_move": "F by 4.38 Å", "move_over_0.5_Å": "1 F, 2 Ga and 2 O", "bonds_broken": "2 Ga–O"}, "saddle": {"its_unstable_mode_moves_most": "F", "its_anions": [{"atom": "F", "its_metals_(and_how_many_O_each_has)": "Ga at 1.88 Å (4 O), Ga at 2.04 Å (5 O)", "Bader_charge_e": -0.8}], "atoms_within_3.5_Å_of_the_moving_F_xyz": "F 0.00 0.00 0.00; Ga 0.25 -0.27 1.84; Ga 0.38 -1.87 -0.73; O 0.90 -1.86 1.10; O -1.17 1.13 1.69; Ga -0.43 2.33 0.40; O -0.73 1.87 -1.34; O 1.88 -0.78 -1.53; O -0.49 -1.08 -2.26; O 1.37 2.49 0.68; Ga 0.86 0.13 -2.79; Ga -2.29 1.08 -1.71; O -1.39 -2.73 -0.39; O 1.55 0.85 2.67", "imaginary_wavenumber_cm⁻¹": 103}, "end": {"it_is": "a fluoride ion", "its_anions": [{"atom": "F", "its_metals_(and_how_many_O_each_has)": "Ga at 1.99 Å (4 O), Ga at 2.03 Å (4 O)", "Bader_charge_e": -0.8}]}, "end_over_the_start_eV": {"r²SCAN": 1.15, "HSE06": 1.19, "DD-PBE0": 1.21, "HISS": 1.21, "HSE06, relaxed": 1.19}, "barrier_eV": {"r²SCAN": 1.9, "HSE06": 1.91, "DD-PBE0": 1.92, "HISS": 1.98, "HSE06, relaxed": 1.91}, "barrier's_range_across_methods": {"eV": 0.08, "percent_of_their_mean": 4}, "zero-point_change_eV": 0.0, "rates": {"100 °C": {"prefactor_THz": 43.0, "log10_of_the_rate_per_second": {"r²SCAN": -12.0, "HSE06": -12.1, "DD-PBE0": -12.3, "HISS": -13.1, "HSE06, relaxed": -12.1}, "range_in_decades": 1.1}, "250 °C": {"prefactor_THz": 47.0, "log10_of_the_rate_per_second": {"r²SCAN": -4.6, "HSE06": -4.7, "DD-PBE0": -4.8, "HISS": -5.4, "HSE06, relaxed": -4.7}, "range_in_decades": 0.8}, "400 °C": {"prefactor_THz": 49.0, "log10_of_the_rate_per_second": {"r²SCAN": -0.5, "HSE06": -0.6, "DD-PBE0": -0.7, "HISS": -1.1, "HSE06, relaxed": -0.6}, "range_in_decades": 0.6}}}], "barriers_of_the_other_hops_that_were_found,_in_r²SCAN_at_the_lower_cutoff_eV": [1.93, 2.23]}], "note_on_the_runs": "A run of rough relaxations has up to four, with the time of all and the steps of the longest.", "run_times": ["rough r²SCAN relaxations of a search, in our DFT code, 6 runs (181 atoms): 119 to 1,246 s each on 4 vCPUs (AMD EPYC, Intel Xeon).", "rough r²SCAN bands, with their saddles and descents, in our DFT code, 19 runs (181 atoms): 509 to 6,413 s each on 4 vCPUs (AMD EPYC, Intel Xeon).", "r²SCAN saddle search and single point, in our DFT code, 2 runs (181 atoms): 221 to 228 s each on 8 vCPUs (AMD EPYC).", "single points in HSE06, DD-PBE0, HISS, with the search for lower states, in our DFT code, 4 runs (181 atoms): 923 to 2,249 s each on 16 vCPUs (AMD EPYC, Intel Xeon).", "HSE06 saddle search and single point, in our DFT code, 2 runs (181 atoms): 1,294 to 1,641 s each on 16 vCPUs (Intel Xeon).", "r²SCAN relaxation and single point, in our DFT code, 2 runs (181 atoms): 586 to 587 s each on 8 vCPUs (Intel Xeon).", "HSE06 relaxation and single point, in our DFT code, 2 runs (181 atoms): 398 to 571 s each on 16 vCPUs (AMD EPYC).", "the whole cell's rough r²SCAN force constants, by finite differences, in our DFT code, 2 runs (181 atoms): 32,152 to 32,235 s each on 4 vCPUs (Intel Xeon).", "the whole cell's rough r²SCAN force constants, by finite differences, in our DFT code (181 atoms): 223 s on one H100."]}